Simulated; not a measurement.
{"formula": "Sr2As6O11", "space_group": "P1", "property": "Bader charges", "method": {"name": "r²SCAN, with Bader's analysis of the density", "program": "our DFT code", "known_error": "In our tests on over 100 crystals, our DFT code's and VASP's mean charges of an element differed by 0.01 e in the median, and by about 0.3 e at most, in perchlorates, where our DFT code's match a calculation with all the electrons."}, "notes": ["Sites are numbered by element in the order of the structure's list, and are given only where an element's atoms differ by 0.05 e or more.", "A Bader charge is not an oxidation state: in a salt it's usually smaller, and in an alloy it also counts how the atoms share the space.", "Our own script averages the atoms' charges, and gives any maximum of the density on a bond between two like atoms of a non-metal or metalloid to those atoms.", "The remaining notes are on the crystal's structure and ground state.", "The gap in r²SCAN is typically 20 to 30% too narrow, by our tests."], "structure": {"cell": {"a": 5.206, "b": 6.895, "c": 8.998, "alpha": 70.06, "beta": 84.93, "gamma": 82.23}, "sites": [["Sr", "1a", 0, 0, 0], ["Sr", "1a", 0.4536, 0.6241, 0.8458], ["As", "1a", 0.0386, 0.9151, 0.5452], ["As", "1a", 0.4752, 0.7053, 0.3458], ["As", "1a", 0.4963, 0.1886, 0.2569], ["As", "1a", 0.5069, 0.1588, 0.7162], ["As", "1a", 0.9704, 0.4447, 0.1708], ["As", "1a", 0.979, 0.4305, 0.6253], ["O", "1a", 0.0127, 0.6357, 0.9973], ["O", "1a", 0.1131, 0.9737, 0.7042], ["O", "1a", 0.2036, 0.7481, 0.2474], ["O", "1a", 0.2275, 0.2472, 0.1308], ["O", "1a", 0.233, 0.3357, 0.7656], ["O", "1a", 0.3563, 0.773, 0.5235], ["O", "1a", 0.5166, 0.9645, 0.893], ["O", "1a", 0.6258, 0.9482, 0.2361], ["O", "1a", 0.7089, 0.3353, 0.1018], ["O", "1a", 0.7331, 0.3168, 0.7689], ["O", "1a", 0.8899, 0.6741, 0.6577]], "relaxed_in": "r²SCAN", "starting_structure": "a guess, made by putting other elements into another crystal's structure, and relaxing or resizing it with learned potentials"}, "values": {"mean_charges_e": {"Sr": 1.71, "As": 1.73, "O": -1.26}, "charges_of_unlike_sites_e": {"O1": -1.28, "O2": -1.27, "O3": -1.26, "O4": -1.23, "O5": -1.24, "O6": -1.25, "O7": -1.28, "O8": -1.24, "O9": -1.25, "O10": -1.26, "O11": -1.24}, "mean_basin_volumes_Å3": {"Sr": 17.2, "As": 17.4, "O": 14.7}}, "ground_state": {"method": "r²SCAN", "program": "our DFT code", "energy_above_hull_meV_per_atom": 5, "magnetic_order": "none"}, "run_times": {"this_property": ["Our DFT code, r²SCAN single point with Bader charges (19 atoms, 140 k-points): 24 s on 16 vCPUs (AMD EPYC)."]}}